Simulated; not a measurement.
{"series": "Thermal ALD from Rh(CH2CHCHCH2)Cp and H2", "what_changes": "the film or its face", "about": "These values are gathered from the members' own records, and the series may have further members that aren't given here. A pair of members is compared in the methods that have both. The methods disagree on it if two put it in opposite orders, each by more than any stated margin, and it's otherwise too close to tell if one is within that margin. Signs are counted likewise. A percentage is null where the mean size is within the margin. Agreement between methods doesn't show that they're right.", "quantities": [{"quantity": "the lowest temperature at which the film grows, limited or not, in K", "methods_and_checks": ["Our own mean-field simulations of thermal ALD on one face of the film, every 25 °C from 50 to 650 °C, with rate constants from plane-wave DFT: rev-vdW-DF2's structures and vibrations, and each functional's single points. Doses are 10 Pa of the precursor for 2 s and 100 Pa of each co-reactant for 10 s. optB88-vdW is close kin to rev-vdW-DF2, and RPBE has no dispersion, which can give a molecule a false barrier to landing. The model has only the film's own surface and buries free carbon only where a quantity says so, so it can miss the decomposition that ends a real window. It assumes that by-products never return, so that an uphill cycle can run, that a dose of Si or B limits itself, and that just one layer of a compound film can react in a cycle, and mixes freely. It also assumes that H and a co-reactant's own species don't crowd the precursor's, though in DFT's layers they do. Many windows rest on that, so a note gives rev-vdW-DF2's value with shared crowding where it differs. Each cycle has its own list of steps, whose choice can change a carbon-bearing precursor's growth hundreds of times, and decide whether there is any. A full layer can jam, since a step's products need their whole size in it, which can give a false lack of growth. Growth can be very sensitive to those sizes: making one residue 7% smaller cut one cycle's a hundredfold, and giving fragments that differ only in H their own sizes, in place of one, moved some onsets by over 200 K, in several functionals alike. Growth counts as the film's where it's near its composition, the precursor doesn't go on depositing with its residues, and no one foreign solid stays favoured, with over one atom a nm² of its foreign elements on the face, through all the doses (in unlimited growth, the precursor's) of the last cycle, or of most of the last ones where they swing. One usually is after some dose, so a real film may be impure. Growth doesn't count as self-limited where a longer dose of the precursor, or of a co-reactant with Al or Zn, was found to raise the deposit steeply, to several layers. All four functionals put every checked deposition from a halide, a carbonyl or RuO4 too far uphill, by about half of its enthalpy's mean size, so a lack of growth, or etching, may be false even where they agree. This model missed our pass mark against published processes (70% of each outcome right, and temperatures within 50 K, better than guessing their median and 75% in order). So did an earlier version, whose cases guided its changes. It ran at its own doses, on flat faces, and is fitted to no case, but wasn't built blind to any. Growth counted, self-limited or not, at any temperature that the paper tried, unless one foreign solid stayed favoured. The figures are rev-vdW-DF2's. Its new cases are too few for a pass. Of 6 processes that grew the metal, it grew it in 3, but all of those are just old cases with one more dose. In 6 that grew an oxide or a nitride, it grew no metal, but nothing else either. For 7 precursors, its temperatures of decomposition were a mean 219 K from the published ones (42% of the absolute temperature; +162 K with its sign), or 120 K (23%; +40 K) if their carbon can become graphite, against 85 K for guessing their median. Many of the published ones are only upper bounds, and one is disputed. On the old cases, which are no test of the changes, it grew the metal in 19 of the 24 that did (RPBE in 4, and rev-vdW-DF2 in 2 if every adsorbate crowds every other), and wrongly in 3 of the 11 that didn't. It was off by 78 K (16%; +58 K) in 18 lowest reported temperatures of growth, against 47 K for guessing, and by 267 K (50%; +255 K) in 8 of decomposition, or 126 K (24%; +37 K) with graphite, against 86 K. Temperatures outside 50 to 650 °C count as those ends, and without graphite 9 of the 15 precursors didn't decompose below 650 °C. Most of the processes that grew the metal burn the ligands of Ru, Rh or Ir, and none confirms the model's growth from a chloride, or of a silicide or an aluminide. The model also missed our pass mark on published processes for Co, Cu, Ni, Pt, W and four nitrides, with no silicide or aluminide among them. They were listed beforehand, but the model was then changed after runs on closely related cycles, and a few weren't calculated. In rev-vdW-DF2 it grew the metal in 13 of 15 that did (7 if every adsorbate crowds every other, and 4 in RPBE), though two of those were only a Cu precursor's own decomposition. The count stayed at 13 until more of nitrogen's steps were added, which made it 14, but that came after these results had been seen, so the gain is no test. It grew the metal in just 2 of 12 more that had been set aside as poorer tests. It grew a conducting nitride in 2 of 10 that did, and only from 450 °C. Of 28 that gave an oxide, another nitride or nothing, it wrongly grew the conductor in 11 (4 with that crowding), and nothing in 14. With O₂ or O₃ as the only co-reactant, all 12 processes of Co, Cu, Ni and W really gave oxides, but it gave the metal in 7. It was off by a mean 122 K (23% of the absolute temperature; +89 K with its sign) in 11 lowest reported temperatures of growth, most of all on the nitrides, against 79 K for guessing their median. In 11 temperatures of decomposition, many only bounds and none on Cu or Ni, it was off by 264 K (51%; +264 K), or 135 K (26%; +84 K) with graphite, against 66 K. Those figures count as 650 °C the 2 that didn't grow below that, and the 7 that didn't decompose (1 with graphite)."], "members": [{"member": "Rh(100)", "note": "None up to 923 K in RPBE. Perhaps lower in optB88-vdW. With shared crowding, 748 K. The cycles already deposit from 323 K in rev-vdW-DF2 (solid C), and only the favouring of that solid keeps this from counting. How much of it would form wasn't calculated. At 350 °C rev-vdW-DF2 favours solid C after Rh(CH2CHCHCH2)Cp, by 1.04 eV an atom. The model keeps such atoms on top, for another dose to remove, so a real film may be less pure, or that solid. As the precursor lands, a ligand already lets go of much of its hold on the metal, so its binding includes that, and its first barriers aren't those of the whole molecule. Whether a search finds such a form is partly chance, and can make similar precursors' binding differ by over 2 eV. The precursor's carbon has no sink in the model's main runs, so any that stays shuts the face, and limits the growth by assumption. A lack of deposition by the precursor alone, or a window's upper end, is therefore no sign that it's stable. In the other limit, if its carbon can also become graphite with no barrier, which may be too easy, the precursor alone first goes on depositing at 275 °C in rev-vdW-DF2. Only bare C atoms and chains become graphite, so any other fragments can jam the face, and delay that by over 100 K. ", "rev-vdW-DF2": 473.0, "r²SCAN+rVV10": 348.0, "optB88-vdW": 323.0}, {"member": "Rh(111)", "note": "Perhaps lower in r²SCAN+rVV10 and RPBE. With shared crowding, 323 K. The cycles already deposit from 398 K in rev-vdW-DF2 (solid C) and 423 K in optB88-vdW (solid C), and only the favouring of that solid keeps this from counting. How much of it would form wasn't calculated. At 350 °C rev-vdW-DF2 favours solid C after Rh(CH2CHCHCH2)Cp, by 0.97 eV an atom. The model keeps such atoms on top, for another dose to remove, so a real film may be less pure, or that solid. As the precursor lands, a ligand already lets go of much of its hold on the metal, so its binding includes that, and its first barriers aren't those of the whole molecule. Whether a search finds such a form is partly chance, and can make similar precursors' binding differ by over 2 eV. The precursor's carbon has no sink in the model's main runs, so any that stays shuts the face, and limits the growth by assumption. A lack of deposition by the precursor alone, or a window's upper end, is therefore no sign that it's stable. In the other limit, if its carbon can also become graphite with no barrier, which may be too easy, the precursor alone first goes on depositing at 450 °C in rev-vdW-DF2. Only bare C atoms and chains become graphite, so any other fragments can jam the face, and delay that by over 100 K. ", "rev-vdW-DF2": 448.0, "r²SCAN+rVV10": 323.0, "optB88-vdW": 598.0, "RPBE": 323.0}, {"member": "Rh(211)", "note": "Perhaps lower in RPBE. With shared crowding, 323 K. The cycles already deposit from 548 K in rev-vdW-DF2 (solid C) and 523 K in optB88-vdW (solid C), and only the favouring of that solid keeps this from counting. How much of it would form wasn't calculated. At 350 °C rev-vdW-DF2 favours solid C after Rh(CH2CHCHCH2)Cp, by 1.11 eV an atom. The model keeps such atoms on top, for another dose to remove, so a real film may be less pure, or that solid. In the model all sites are alike, and each fragment and top has the best place that was found, so on this face every site can act as the step's edge, and the terraces have no paths of their own. As the precursor lands, a ligand already lets go of much of its hold on the metal, so its binding includes that, and its first barriers aren't those of the whole molecule. Whether a search finds such a form is partly chance, and can make similar precursors' binding differ by over 2 eV. The precursor's carbon has no sink in the model's main runs, so any that stays shuts the face, and limits the growth by assumption. A lack of deposition by the precursor alone, or a window's upper end, is therefore no sign that it's stable. In the other limit, if its carbon can also become graphite with no barrier, which may be too easy, the precursor alone first goes on depositing at 325 °C in rev-vdW-DF2. Only bare C atoms and chains become graphite, so any other fragments can jam the face, and delay that by over 100 K. ", "rev-vdW-DF2": 573.0, "r²SCAN+rVV10": 548.0, "optB88-vdW": 573.0, "RPBE": 323.0}], "agreement": {"margin": 25.0, "all methods but RPBE": {"on_each_member's_sign": {"agree": 3, "disagree": 0}, "on_each_pair's_order": {"agree": 1, "disagree": 0, "too_close_to_tell": 2}}, "all methods": {"on_each_member's_sign": {"agree": 3, "disagree": 0}, "on_each_pair's_order": {"agree": 1, "disagree": 0, "too_close_to_tell": 2}}, "r²SCAN+rVV10 against rev-vdW-DF2": {"on_each_member's_sign": {"agree": 3, "disagree": 0}, "on_each_pair's_order": {"agree": 2, "disagree": 0, "too_close_to_tell": 1}, "mean_difference": -91.7, "mean_absolute_difference_as_percent_of_the_mean_size": 18.4, "mean_absolute_difference_in_changes_between_members_as_percent_of_their_mean_size": 80.0}, "optB88-vdW against rev-vdW-DF2": {"on_each_member's_sign": {"agree": 3, "disagree": 0}, "on_each_pair's_order": {"agree": 1, "disagree": 0, "too_close_to_tell": 2}, "mean_difference": 0.0, "mean_absolute_difference_as_percent_of_the_mean_size": 20.1, "mean_absolute_difference_in_changes_between_members_as_percent_of_their_mean_size": 240.0}, "RPBE against rev-vdW-DF2": {"on_each_member's_sign": {"agree": 2, "disagree": 0}, "on_each_pair's_order": {"agree": 0, "disagree": 0, "too_close_to_tell": 1}, "mean_difference": -188.0, "mean_absolute_difference_as_percent_of_the_mean_size": 36.7, "mean_absolute_difference_in_changes_between_members_as_percent_of_their_mean_size": 100.0}}}, {"quantity": "the lowest temperature at which one dose of the precursor by itself leaves a C atom a nm² in broken ligands, in K", "methods_and_checks": ["Our own mean-field simulations of thermal ALD on one face of the film, every 25 °C from 50 to 650 °C, with rate constants from plane-wave DFT: rev-vdW-DF2's structures and vibrations, and each functional's single points. Doses are 10 Pa of the precursor for 2 s and 100 Pa of each co-reactant for 10 s. optB88-vdW is close kin to rev-vdW-DF2, and RPBE has no dispersion, which can give a molecule a false barrier to landing. The model has only the film's own surface and buries free carbon only where a quantity says so, so it can miss the decomposition that ends a real window. It assumes that by-products never return, so that an uphill cycle can run, that a dose of Si or B limits itself, and that just one layer of a compound film can react in a cycle, and mixes freely. It also assumes that H and a co-reactant's own species don't crowd the precursor's, though in DFT's layers they do. Many windows rest on that, so a note gives rev-vdW-DF2's value with shared crowding where it differs. Each cycle has its own list of steps, whose choice can change a carbon-bearing precursor's growth hundreds of times, and decide whether there is any. A full layer can jam, since a step's products need their whole size in it, which can give a false lack of growth. Growth can be very sensitive to those sizes: making one residue 7% smaller cut one cycle's a hundredfold, and giving fragments that differ only in H their own sizes, in place of one, moved some onsets by over 200 K, in several functionals alike. Growth counts as the film's where it's near its composition, the precursor doesn't go on depositing with its residues, and no one foreign solid stays favoured, with over one atom a nm² of its foreign elements on the face, through all the doses (in unlimited growth, the precursor's) of the last cycle, or of most of the last ones where they swing. One usually is after some dose, so a real film may be impure. Growth doesn't count as self-limited where a longer dose of the precursor, or of a co-reactant with Al or Zn, was found to raise the deposit steeply, to several layers. All four functionals put every checked deposition from a halide, a carbonyl or RuO4 too far uphill, by about half of its enthalpy's mean size, so a lack of growth, or etching, may be false even where they agree. This model missed our pass mark against published processes (70% of each outcome right, and temperatures within 50 K, better than guessing their median and 75% in order). So did an earlier version, whose cases guided its changes. It ran at its own doses, on flat faces, and is fitted to no case, but wasn't built blind to any. Growth counted, self-limited or not, at any temperature that the paper tried, unless one foreign solid stayed favoured. The figures are rev-vdW-DF2's. Its new cases are too few for a pass. Of 6 processes that grew the metal, it grew it in 3, but all of those are just old cases with one more dose. In 6 that grew an oxide or a nitride, it grew no metal, but nothing else either. For 7 precursors, its temperatures of decomposition were a mean 219 K from the published ones (42% of the absolute temperature; +162 K with its sign), or 120 K (23%; +40 K) if their carbon can become graphite, against 85 K for guessing their median. Many of the published ones are only upper bounds, and one is disputed. On the old cases, which are no test of the changes, it grew the metal in 19 of the 24 that did (RPBE in 4, and rev-vdW-DF2 in 2 if every adsorbate crowds every other), and wrongly in 3 of the 11 that didn't. It was off by 78 K (16%; +58 K) in 18 lowest reported temperatures of growth, against 47 K for guessing, and by 267 K (50%; +255 K) in 8 of decomposition, or 126 K (24%; +37 K) with graphite, against 86 K. Temperatures outside 50 to 650 °C count as those ends, and without graphite 9 of the 15 precursors didn't decompose below 650 °C. Most of the processes that grew the metal burn the ligands of Ru, Rh or Ir, and none confirms the model's growth from a chloride, or of a silicide or an aluminide. The model also missed our pass mark on published processes for Co, Cu, Ni, Pt, W and four nitrides, with no silicide or aluminide among them. They were listed beforehand, but the model was then changed after runs on closely related cycles, and a few weren't calculated. In rev-vdW-DF2 it grew the metal in 13 of 15 that did (7 if every adsorbate crowds every other, and 4 in RPBE), though two of those were only a Cu precursor's own decomposition. The count stayed at 13 until more of nitrogen's steps were added, which made it 14, but that came after these results had been seen, so the gain is no test. It grew the metal in just 2 of 12 more that had been set aside as poorer tests. It grew a conducting nitride in 2 of 10 that did, and only from 450 °C. Of 28 that gave an oxide, another nitride or nothing, it wrongly grew the conductor in 11 (4 with that crowding), and nothing in 14. With O₂ or O₃ as the only co-reactant, all 12 processes of Co, Cu, Ni and W really gave oxides, but it gave the metal in 7. It was off by a mean 122 K (23% of the absolute temperature; +89 K with its sign) in 11 lowest reported temperatures of growth, most of all on the nitrides, against 79 K for guessing their median. In 11 temperatures of decomposition, many only bounds and none on Cu or Ni, it was off by 264 K (51%; +264 K), or 135 K (26%; +84 K) with graphite, against 66 K. Those figures count as 650 °C the 2 that didn't grow below that, and the 7 that didn't decompose (1 with graphite)."], "members": [{"member": "Rh(100)", "note": "Perhaps lower in rev-vdW-DF2, r²SCAN+rVV10, optB88-vdW and RPBE. As the precursor lands, a ligand already lets go of much of its hold on the metal, so its binding includes that, and its first barriers aren't those of the whole molecule. Whether a search finds such a form is partly chance, and can make similar precursors' binding differ by over 2 eV. The precursor's carbon has no sink in the model's main runs, so any that stays shuts the face, and limits the growth by assumption. A lack of deposition by the precursor alone, or a window's upper end, is therefore no sign that it's stable. In the other limit, if its carbon can also become graphite with no barrier, which may be too easy, the precursor alone first goes on depositing at 275 °C in rev-vdW-DF2. Only bare C atoms and chains become graphite, so any other fragments can jam the face, and delay that by over 100 K.", "rev-vdW-DF2": 323.0, "r²SCAN+rVV10": 323.0, "optB88-vdW": 323.0, "RPBE": 323.0}, {"member": "Rh(111)", "note": "Perhaps lower in rev-vdW-DF2, r²SCAN+rVV10, optB88-vdW and RPBE. As the precursor lands, a ligand already lets go of much of its hold on the metal, so its binding includes that, and its first barriers aren't those of the whole molecule. Whether a search finds such a form is partly chance, and can make similar precursors' binding differ by over 2 eV. The precursor's carbon has no sink in the model's main runs, so any that stays shuts the face, and limits the growth by assumption. A lack of deposition by the precursor alone, or a window's upper end, is therefore no sign that it's stable. In the other limit, if its carbon can also become graphite with no barrier, which may be too easy, the precursor alone first goes on depositing at 450 °C in rev-vdW-DF2. Only bare C atoms and chains become graphite, so any other fragments can jam the face, and delay that by over 100 K.", "rev-vdW-DF2": 323.0, "r²SCAN+rVV10": 323.0, "optB88-vdW": 323.0, "RPBE": 323.0}, {"member": "Rh(211)", "note": "Perhaps lower in rev-vdW-DF2, r²SCAN+rVV10 and optB88-vdW. In the model all sites are alike, and each fragment and top has the best place that was found, so on this face every site can act as the step's edge, and the terraces have no paths of their own. As the precursor lands, a ligand already lets go of much of its hold on the metal, so its binding includes that, and its first barriers aren't those of the whole molecule. Whether a search finds such a form is partly chance, and can make similar precursors' binding differ by over 2 eV. The precursor's carbon has no sink in the model's main runs, so any that stays shuts the face, and limits the growth by assumption. A lack of deposition by the precursor alone, or a window's upper end, is therefore no sign that it's stable. In the other limit, if its carbon can also become graphite with no barrier, which may be too easy, the precursor alone first goes on depositing at 325 °C in rev-vdW-DF2. Only bare C atoms and chains become graphite, so any other fragments can jam the face, and delay that by over 100 K.", "rev-vdW-DF2": 323.0, "r²SCAN+rVV10": 323.0, "optB88-vdW": 323.0, "RPBE": 348.0}], "agreement": {"margin": 25.0, "all methods but RPBE": {"on_each_member's_sign": {"agree": 3, "disagree": 0}, "on_each_pair's_order": {"agree": 0, "disagree": 0, "too_close_to_tell": 3}}, "all methods": {"on_each_member's_sign": {"agree": 3, "disagree": 0}, "on_each_pair's_order": {"agree": 0, "disagree": 0, "too_close_to_tell": 3}}, "r²SCAN+rVV10 against rev-vdW-DF2": {"on_each_member's_sign": {"agree": 3, "disagree": 0}, "on_each_pair's_order": {"agree": 0, "disagree": 0, "too_close_to_tell": 3}, "mean_difference": 0.0, "mean_absolute_difference_as_percent_of_the_mean_size": 0.0, "mean_absolute_difference_in_changes_between_members_as_percent_of_their_mean_size": null}, "optB88-vdW against rev-vdW-DF2": {"on_each_member's_sign": {"agree": 3, "disagree": 0}, "on_each_pair's_order": {"agree": 0, "disagree": 0, "too_close_to_tell": 3}, "mean_difference": 0.0, "mean_absolute_difference_as_percent_of_the_mean_size": 0.0, "mean_absolute_difference_in_changes_between_members_as_percent_of_their_mean_size": null}, "RPBE against rev-vdW-DF2": {"on_each_member's_sign": {"agree": 3, "disagree": 0}, "on_each_pair's_order": {"agree": 0, "disagree": 0, "too_close_to_tell": 3}, "mean_difference": 8.33, "mean_absolute_difference_as_percent_of_the_mean_size": 2.6, "mean_absolute_difference_in_changes_between_members_as_percent_of_their_mean_size": null}}}, {"quantity": "the lowest temperature at which the precursor by itself goes on depositing if its carbon can also become graphite with no barrier, in K", "methods_and_checks": ["Our own mean-field simulations of thermal ALD on one face of the film, every 25 °C from 50 to 650 °C, with rate constants from plane-wave DFT: rev-vdW-DF2's structures and vibrations, and each functional's single points. Doses are 10 Pa of the precursor for 2 s and 100 Pa of each co-reactant for 10 s. optB88-vdW is close kin to rev-vdW-DF2, and RPBE has no dispersion, which can give a molecule a false barrier to landing. The model has only the film's own surface and buries free carbon only where a quantity says so, so it can miss the decomposition that ends a real window. It assumes that by-products never return, so that an uphill cycle can run, that a dose of Si or B limits itself, and that just one layer of a compound film can react in a cycle, and mixes freely. It also assumes that H and a co-reactant's own species don't crowd the precursor's, though in DFT's layers they do. Many windows rest on that, so a note gives rev-vdW-DF2's value with shared crowding where it differs. Each cycle has its own list of steps, whose choice can change a carbon-bearing precursor's growth hundreds of times, and decide whether there is any. A full layer can jam, since a step's products need their whole size in it, which can give a false lack of growth. Growth can be very sensitive to those sizes: making one residue 7% smaller cut one cycle's a hundredfold, and giving fragments that differ only in H their own sizes, in place of one, moved some onsets by over 200 K, in several functionals alike. Growth counts as the film's where it's near its composition, the precursor doesn't go on depositing with its residues, and no one foreign solid stays favoured, with over one atom a nm² of its foreign elements on the face, through all the doses (in unlimited growth, the precursor's) of the last cycle, or of most of the last ones where they swing. One usually is after some dose, so a real film may be impure. Growth doesn't count as self-limited where a longer dose of the precursor, or of a co-reactant with Al or Zn, was found to raise the deposit steeply, to several layers. All four functionals put every checked deposition from a halide, a carbonyl or RuO4 too far uphill, by about half of its enthalpy's mean size, so a lack of growth, or etching, may be false even where they agree. This model missed our pass mark against published processes (70% of each outcome right, and temperatures within 50 K, better than guessing their median and 75% in order). So did an earlier version, whose cases guided its changes. It ran at its own doses, on flat faces, and is fitted to no case, but wasn't built blind to any. Growth counted, self-limited or not, at any temperature that the paper tried, unless one foreign solid stayed favoured. The figures are rev-vdW-DF2's. Its new cases are too few for a pass. Of 6 processes that grew the metal, it grew it in 3, but all of those are just old cases with one more dose. In 6 that grew an oxide or a nitride, it grew no metal, but nothing else either. For 7 precursors, its temperatures of decomposition were a mean 219 K from the published ones (42% of the absolute temperature; +162 K with its sign), or 120 K (23%; +40 K) if their carbon can become graphite, against 85 K for guessing their median. Many of the published ones are only upper bounds, and one is disputed. On the old cases, which are no test of the changes, it grew the metal in 19 of the 24 that did (RPBE in 4, and rev-vdW-DF2 in 2 if every adsorbate crowds every other), and wrongly in 3 of the 11 that didn't. It was off by 78 K (16%; +58 K) in 18 lowest reported temperatures of growth, against 47 K for guessing, and by 267 K (50%; +255 K) in 8 of decomposition, or 126 K (24%; +37 K) with graphite, against 86 K. Temperatures outside 50 to 650 °C count as those ends, and without graphite 9 of the 15 precursors didn't decompose below 650 °C. Most of the processes that grew the metal burn the ligands of Ru, Rh or Ir, and none confirms the model's growth from a chloride, or of a silicide or an aluminide. The model also missed our pass mark on published processes for Co, Cu, Ni, Pt, W and four nitrides, with no silicide or aluminide among them. They were listed beforehand, but the model was then changed after runs on closely related cycles, and a few weren't calculated. In rev-vdW-DF2 it grew the metal in 13 of 15 that did (7 if every adsorbate crowds every other, and 4 in RPBE), though two of those were only a Cu precursor's own decomposition. The count stayed at 13 until more of nitrogen's steps were added, which made it 14, but that came after these results had been seen, so the gain is no test. It grew the metal in just 2 of 12 more that had been set aside as poorer tests. It grew a conducting nitride in 2 of 10 that did, and only from 450 °C. Of 28 that gave an oxide, another nitride or nothing, it wrongly grew the conductor in 11 (4 with that crowding), and nothing in 14. With O₂ or O₃ as the only co-reactant, all 12 processes of Co, Cu, Ni and W really gave oxides, but it gave the metal in 7. It was off by a mean 122 K (23% of the absolute temperature; +89 K with its sign) in 11 lowest reported temperatures of growth, most of all on the nitrides, against 79 K for guessing their median. In 11 temperatures of decomposition, many only bounds and none on Cu or Ni, it was off by 264 K (51%; +264 K), or 135 K (26%; +84 K) with graphite, against 66 K. Those figures count as 650 °C the 2 that didn't grow below that, and the 7 that didn't decompose (1 with graphite)."], "members": [{"member": "Rh(100)", "note": "As the precursor lands, a ligand already lets go of much of its hold on the metal, so its binding includes that, and its first barriers aren't those of the whole molecule. Whether a search finds such a form is partly chance, and can make similar precursors' binding differ by over 2 eV. The precursor's carbon has no sink in the model's main runs, so any that stays shuts the face, and limits the growth by assumption. A lack of deposition by the precursor alone, or a window's upper end, is therefore no sign that it's stable. In the other limit, if its carbon can also become graphite with no barrier, which may be too easy, the precursor alone first goes on depositing at 275 °C in rev-vdW-DF2. Only bare C atoms and chains become graphite, so any other fragments can jam the face, and delay that by over 100 K.", "rev-vdW-DF2": 548.0, "r²SCAN+rVV10": 623.0, "optB88-vdW": 473.0, "RPBE": 473.0}, {"member": "Rh(111)", "note": "As the precursor lands, a ligand already lets go of much of its hold on the metal, so its binding includes that, and its first barriers aren't those of the whole molecule. Whether a search finds such a form is partly chance, and can make similar precursors' binding differ by over 2 eV. The precursor's carbon has no sink in the model's main runs, so any that stays shuts the face, and limits the growth by assumption. A lack of deposition by the precursor alone, or a window's upper end, is therefore no sign that it's stable. In the other limit, if its carbon can also become graphite with no barrier, which may be too easy, the precursor alone first goes on depositing at 450 °C in rev-vdW-DF2. Only bare C atoms and chains become graphite, so any other fragments can jam the face, and delay that by over 100 K.", "rev-vdW-DF2": 723.0, "r²SCAN+rVV10": 773.0, "optB88-vdW": 723.0, "RPBE": 648.0}, {"member": "Rh(211)", "note": "With shared crowding, 473 K. In the model all sites are alike, and each fragment and top has the best place that was found, so on this face every site can act as the step's edge, and the terraces have no paths of their own. As the precursor lands, a ligand already lets go of much of its hold on the metal, so its binding includes that, and its first barriers aren't those of the whole molecule. Whether a search finds such a form is partly chance, and can make similar precursors' binding differ by over 2 eV. The precursor's carbon has no sink in the model's main runs, so any that stays shuts the face, and limits the growth by assumption. A lack of deposition by the precursor alone, or a window's upper end, is therefore no sign that it's stable. In the other limit, if its carbon can also become graphite with no barrier, which may be too easy, the precursor alone first goes on depositing at 325 °C in rev-vdW-DF2. Only bare C atoms and chains become graphite, so any other fragments can jam the face, and delay that by over 100 K.", "rev-vdW-DF2": 598.0, "r²SCAN+rVV10": 648.0, "optB88-vdW": 623.0, "RPBE": 523.0}], "agreement": {"margin": 25.0, "all methods but RPBE": {"on_each_member's_sign": {"agree": 3, "disagree": 0}, "on_each_pair's_order": {"agree": 2, "disagree": 0, "too_close_to_tell": 1}}, "all methods": {"on_each_member's_sign": {"agree": 3, "disagree": 0}, "on_each_pair's_order": {"agree": 2, "disagree": 0, "too_close_to_tell": 1}}, "r²SCAN+rVV10 against rev-vdW-DF2": {"on_each_member's_sign": {"agree": 3, "disagree": 0}, "on_each_pair's_order": {"agree": 2, "disagree": 0, "too_close_to_tell": 1}, "mean_difference": 58.3, "mean_absolute_difference_as_percent_of_the_mean_size": 9.4, "mean_absolute_difference_in_changes_between_members_as_percent_of_their_mean_size": 14.3}, "optB88-vdW against rev-vdW-DF2": {"on_each_member's_sign": {"agree": 3, "disagree": 0}, "on_each_pair's_order": {"agree": 3, "disagree": 0}, "mean_difference": -16.7, "mean_absolute_difference_as_percent_of_the_mean_size": 5.4, "mean_absolute_difference_in_changes_between_members_as_percent_of_their_mean_size": 57.1}, "RPBE against rev-vdW-DF2": {"on_each_member's_sign": {"agree": 3, "disagree": 0}, "on_each_pair's_order": {"agree": 3, "disagree": 0}, "mean_difference": -75.0, "mean_absolute_difference_as_percent_of_the_mean_size": 12.0, "mean_absolute_difference_in_changes_between_members_as_percent_of_their_mean_size": 0.0}}}, {"quantity": "the width of the film's window of self-limited growth up to 400 °C, in K (25 for each temperature in it)", "methods_and_checks": ["Our own mean-field simulations of thermal ALD on one face of the film, every 25 °C from 50 to 650 °C, with rate constants from plane-wave DFT: rev-vdW-DF2's structures and vibrations, and each functional's single points. Doses are 10 Pa of the precursor for 2 s and 100 Pa of each co-reactant for 10 s. optB88-vdW is close kin to rev-vdW-DF2, and RPBE has no dispersion, which can give a molecule a false barrier to landing. The model has only the film's own surface and buries free carbon only where a quantity says so, so it can miss the decomposition that ends a real window. It assumes that by-products never return, so that an uphill cycle can run, that a dose of Si or B limits itself, and that just one layer of a compound film can react in a cycle, and mixes freely. It also assumes that H and a co-reactant's own species don't crowd the precursor's, though in DFT's layers they do. Many windows rest on that, so a note gives rev-vdW-DF2's value with shared crowding where it differs. Each cycle has its own list of steps, whose choice can change a carbon-bearing precursor's growth hundreds of times, and decide whether there is any. A full layer can jam, since a step's products need their whole size in it, which can give a false lack of growth. Growth can be very sensitive to those sizes: making one residue 7% smaller cut one cycle's a hundredfold, and giving fragments that differ only in H their own sizes, in place of one, moved some onsets by over 200 K, in several functionals alike. Growth counts as the film's where it's near its composition, the precursor doesn't go on depositing with its residues, and no one foreign solid stays favoured, with over one atom a nm² of its foreign elements on the face, through all the doses (in unlimited growth, the precursor's) of the last cycle, or of most of the last ones where they swing. One usually is after some dose, so a real film may be impure. Growth doesn't count as self-limited where a longer dose of the precursor, or of a co-reactant with Al or Zn, was found to raise the deposit steeply, to several layers. All four functionals put every checked deposition from a halide, a carbonyl or RuO4 too far uphill, by about half of its enthalpy's mean size, so a lack of growth, or etching, may be false even where they agree. This model missed our pass mark against published processes (70% of each outcome right, and temperatures within 50 K, better than guessing their median and 75% in order). So did an earlier version, whose cases guided its changes. It ran at its own doses, on flat faces, and is fitted to no case, but wasn't built blind to any. Growth counted, self-limited or not, at any temperature that the paper tried, unless one foreign solid stayed favoured. The figures are rev-vdW-DF2's. Its new cases are too few for a pass. Of 6 processes that grew the metal, it grew it in 3, but all of those are just old cases with one more dose. In 6 that grew an oxide or a nitride, it grew no metal, but nothing else either. For 7 precursors, its temperatures of decomposition were a mean 219 K from the published ones (42% of the absolute temperature; +162 K with its sign), or 120 K (23%; +40 K) if their carbon can become graphite, against 85 K for guessing their median. Many of the published ones are only upper bounds, and one is disputed. On the old cases, which are no test of the changes, it grew the metal in 19 of the 24 that did (RPBE in 4, and rev-vdW-DF2 in 2 if every adsorbate crowds every other), and wrongly in 3 of the 11 that didn't. It was off by 78 K (16%; +58 K) in 18 lowest reported temperatures of growth, against 47 K for guessing, and by 267 K (50%; +255 K) in 8 of decomposition, or 126 K (24%; +37 K) with graphite, against 86 K. Temperatures outside 50 to 650 °C count as those ends, and without graphite 9 of the 15 precursors didn't decompose below 650 °C. Most of the processes that grew the metal burn the ligands of Ru, Rh or Ir, and none confirms the model's growth from a chloride, or of a silicide or an aluminide. The model also missed our pass mark on published processes for Co, Cu, Ni, Pt, W and four nitrides, with no silicide or aluminide among them. They were listed beforehand, but the model was then changed after runs on closely related cycles, and a few weren't calculated. In rev-vdW-DF2 it grew the metal in 13 of 15 that did (7 if every adsorbate crowds every other, and 4 in RPBE), though two of those were only a Cu precursor's own decomposition. The count stayed at 13 until more of nitrogen's steps were added, which made it 14, but that came after these results had been seen, so the gain is no test. It grew the metal in just 2 of 12 more that had been set aside as poorer tests. It grew a conducting nitride in 2 of 10 that did, and only from 450 °C. Of 28 that gave an oxide, another nitride or nothing, it wrongly grew the conductor in 11 (4 with that crowding), and nothing in 14. With O₂ or O₃ as the only co-reactant, all 12 processes of Co, Cu, Ni and W really gave oxides, but it gave the metal in 7. It was off by a mean 122 K (23% of the absolute temperature; +89 K with its sign) in 11 lowest reported temperatures of growth, most of all on the nitrides, against 79 K for guessing their median. In 11 temperatures of decomposition, many only bounds and none on Cu or Ni, it was off by 264 K (51%; +264 K), or 135 K (26%; +84 K) with graphite, against 66 K. Those figures count as 650 °C the 2 that didn't grow below that, and the 7 that didn't decompose (1 with graphite)."], "members": [{"member": "Rh(100)", "note": "With shared crowding, 0 K. The precursor's own deposition leaves 25 K of rev-vdW-DF2's window if its carbon can also become graphite with no barrier. At 350 °C rev-vdW-DF2 favours solid C after Rh(CH2CHCHCH2)Cp, by 1.04 eV an atom. The model keeps such atoms on top, for another dose to remove, so a real film may be less pure, or that solid. As the precursor lands, a ligand already lets go of much of its hold on the metal, so its binding includes that, and its first barriers aren't those of the whole molecule. Whether a search finds such a form is partly chance, and can make similar precursors' binding differ by over 2 eV. The precursor's carbon has no sink in the model's main runs, so any that stays shuts the face, and limits the growth by assumption. A lack of deposition by the precursor alone, or a window's upper end, is therefore no sign that it's stable. In the other limit, if its carbon can also become graphite with no barrier, which may be too easy, the precursor alone first goes on depositing at 275 °C in rev-vdW-DF2. Only bare C atoms and chains become graphite, so any other fragments can jam the face, and delay that by over 100 K. ", "rev-vdW-DF2": 150.0, "r²SCAN+rVV10": 250.0, "optB88-vdW": 75.0, "RPBE": 0.0}, {"member": "Rh(111)", "note": "With shared crowding, 200 K. At 350 °C rev-vdW-DF2 favours solid C after Rh(CH2CHCHCH2)Cp, by 0.97 eV an atom. The model keeps such atoms on top, for another dose to remove, so a real film may be less pure, or that solid. As the precursor lands, a ligand already lets go of much of its hold on the metal, so its binding includes that, and its first barriers aren't those of the whole molecule. Whether a search finds such a form is partly chance, and can make similar precursors' binding differ by over 2 eV. The precursor's carbon has no sink in the model's main runs, so any that stays shuts the face, and limits the growth by assumption. A lack of deposition by the precursor alone, or a window's upper end, is therefore no sign that it's stable. In the other limit, if its carbon can also become graphite with no barrier, which may be too easy, the precursor alone first goes on depositing at 450 °C in rev-vdW-DF2. Only bare C atoms and chains become graphite, so any other fragments can jam the face, and delay that by over 100 K. ", "rev-vdW-DF2": 150.0, "r²SCAN+rVV10": 300.0, "optB88-vdW": 100.0, "RPBE": 50.0}, {"member": "Rh(211)", "note": "With shared crowding, 25 K. The precursor's own deposition leaves 25 K of rev-vdW-DF2's window if its carbon can also become graphite with no barrier. At 350 °C rev-vdW-DF2 favours solid C after Rh(CH2CHCHCH2)Cp, by 1.11 eV an atom. The model keeps such atoms on top, for another dose to remove, so a real film may be less pure, or that solid. In the model all sites are alike, and each fragment and top has the best place that was found, so on this face every site can act as the step's edge, and the terraces have no paths of their own. As the precursor lands, a ligand already lets go of much of its hold on the metal, so its binding includes that, and its first barriers aren't those of the whole molecule. Whether a search finds such a form is partly chance, and can make similar precursors' binding differ by over 2 eV. The precursor's carbon has no sink in the model's main runs, so any that stays shuts the face, and limits the growth by assumption. A lack of deposition by the precursor alone, or a window's upper end, is therefore no sign that it's stable. In the other limit, if its carbon can also become graphite with no barrier, which may be too easy, the precursor alone first goes on depositing at 325 °C in rev-vdW-DF2. Only bare C atoms and chains become graphite, so any other fragments can jam the face, and delay that by over 100 K. ", "rev-vdW-DF2": 125.0, "r²SCAN+rVV10": 150.0, "optB88-vdW": 125.0, "RPBE": 275.0}], "agreement": {"margin": 25.0, "all methods but RPBE": {"on_each_member's_sign": {"agree": 3, "disagree": 0}, "on_each_pair's_order": {"agree": 0, "disagree": 1, "too_close_to_tell": 2}}, "all methods": {"on_each_member's_sign": {"agree": 2, "disagree": 0, "too_close_to_tell": 1}, "on_each_pair's_order": {"agree": 0, "disagree": 2, "too_close_to_tell": 1}}, "r²SCAN+rVV10 against rev-vdW-DF2": {"on_each_member's_sign": {"agree": 3, "disagree": 0}, "on_each_pair's_order": {"agree": 0, "disagree": 0, "too_close_to_tell": 3}, "mean_difference": 91.7, "mean_absolute_difference_as_percent_of_the_mean_size": 64.7, "mean_absolute_difference_in_changes_between_members_as_percent_of_their_mean_size": null}, "optB88-vdW against rev-vdW-DF2": {"on_each_member's_sign": {"agree": 3, "disagree": 0}, "on_each_pair's_order": {"agree": 0, "disagree": 0, "too_close_to_tell": 3}, "mean_difference": -41.7, "mean_absolute_difference_as_percent_of_the_mean_size": 29.4, "mean_absolute_difference_in_changes_between_members_as_percent_of_their_mean_size": null}, "RPBE against rev-vdW-DF2": {"on_each_member's_sign": {"agree": 2, "disagree": 0, "too_close_to_tell": 1}, "on_each_pair's_order": {"agree": 0, "disagree": 0, "too_close_to_tell": 3}, "mean_difference": -33.3, "mean_absolute_difference_as_percent_of_the_mean_size": 94.1, "mean_absolute_difference_in_changes_between_members_as_percent_of_their_mean_size": null}}}]}